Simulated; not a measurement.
{"material": "Pm-3m ScRh₃(110) on R-3m SnSb₂Te₄(0001)", "family": "metals on semiconductors and insulators", "design": {"substrate": "SnSb2Te4", "film": "ScRh3", "fit": 1}, "method": "One abrupt interface between two stoichiometric slabs in vacuum, at 0 K, with the film strained to the substrate. Indices are on the axes of each space group's standard setting. Each crystal was relaxed beforehand in r²SCAN+rVV10 in VASP. The learned potential PET-MAD ranked its faces and endings, and with D3 chose the arrangement, and but for magnetic metals and some other magnets set the film's thinning and inner displacements and each slab's far face, which DFT holds as they are. r²SCAN+rVV10 in our DFT code (PAW, 480 eV, dipole correction) relaxed up to 6 Å on each side of the interface, and the same atoms of each slab alone, for up to three pairs of endings. The values are those of the pair with the highest work of separation less the cost of its two cuts, which is the potential's less what the bare slabs gain in DFT. Band edges are those of the unstrained bulk crystals in HSE06, plus any spin–orbit shift from r²SCAN in VASP, lined up by the atoms' potentials in each slab's middle, and followed to the interface along any field there.", "check_against_measurements": {"summary": "The barriers were compared with published measurements on 249 pairs, whatever face was measured and with a pair's two barriers related by its measured gap, and were 0.45 eV off for electrons and 0.53 for holes (root mean square), with the largest misses on wide gaps. Their differences between two substrates under one metal beat predicting none, though for electrons only narrowly without the gaps of over 5 eV, but those between two metals on one substrate didn't: they were 0.44 eV off against 0.38, though 70% of those measured at 0.2 eV or more had the right sign. The works were compared with those of 62 pairs, mostly from liquid drops on ceramics or glass and then raised by 28% (the median by which the solid metals' calculated surface energies exceed their liquids' measured surface tensions), and were 0.76 J/m² too high on average, most of all on nitrides, SiC and diamond, and their differences were worse than predicting none (1.04 against 0.54 J/m²). The dipole is unchecked. Where two metals' barriers were calculated to differ by 0.65 eV or more, the measured difference was typically a third of that, so a ranking of metals is the calculation's, and may not hold in real contacts. The 25 electron barriers that were calculated at 0.6 eV or less, with 1.5 eV or more for holes, were 0.5 eV too low on average. About a fifth of the library was added after this comparison: most of its magnets, ordered alloys and semimetals, every crystal of over 24 atoms, and those with Pr, Nd or a noble gas. Eleven electron barriers with those metals, seven of them Cr's, were then 0.77 eV off, or 0.43 without Cr on BN, which was 2.2 eV too low. Three more were stopped unfinished.", "properties": {"electron barrier": {"bar": "missed, with an error in a change of substrate of 0.63 eV, against a bar of 0.40 and 1.31 for predicting no change", "least_change_taken_as_resolved": "0.65 eV"}, "hole barrier": {"bar": "missed, with an error in a change of substrate of 0.80 eV, against a bar of 0.40 and 1.71 for predicting no change", "least_change_taken_as_resolved": "0.8 eV"}}, "failed": {"a barrier's change between two metals on one substrate": "an error of 0.44 eV, against a bar of 0.40 and 0.38 for predicting no change", "work of separation": "an error in a change of 1.04 J/m², against a bar of 0.45 and 0.54 for predicting no change"}}, "known_limit": "Against measurements of liquid metals on crystals with a gap, this method's works of separation did worse than predicting no change. They are those of ideal, clean faces, and can be many times the measured ones, above all on diamond, SiC and nitrides. Our DFT code often warns that a k-mesh, which is shifted off Γ, lacks the crystal's symmetry. For 107 bulk crystals with that warning, the HSE06 gaps were within 0.1 eV of VASP's. Its effect on the slabs is untested.", "warnings": ["Spin–orbit coupling may close or invert SnSb₂Te₄'s gap, which these edges don't allow for, so they may be out by a few tenths of an eV.", "Nothing tests how far the two crystals would react in time, or whether this interface could be grown. Other faces, endings or oxygen contents can give very different values."], "caution": "Some of these results are doubtful; see the notes after them.", "substrate": {"formula": "SnSb2Te4", "space_group": "R-3m", "lattice_lengths_A": [4.333, 4.333, 42.31], "face": "(0001)", "cells_in_the_ending": 1, "outer_planes_before_relaxing": "Te, Sb at 1.7 Å", "on_the_relaxed_bare_face": "each element's outermost atom lies at a depth of 0.0 Å for Te, 1.7 Å for Sb and 5.5 Å for Sn", "hse06_gap_eV": 0.22, "r2scan_rvv10_gap_without_spin_orbit_coupling_eV": 0.43, "spin_orbit_coupling_included": true, "bare_ionisation_energy_eV": 4.78, "bare_electron_affinity_eV": 4.56}, "film": {"formula": "ScRh3", "space_group": "Pm-3m", "lattice_lengths_A": [3.891, 3.891, 3.891], "face": "(110)", "cells_in_the_ending": 1, "outer_planes_before_relaxing": "Rh₂, ScRh at 1.4 Å, Rh₂ at 2.8 Å", "on_the_relaxed_bare_face": "each element's outermost atom lies at a depth of 0.0 Å for Rh and 1.3 Å for Sc", "note": "The lattice lengths are the unstrained crystal's, and the bare levels the strained film's.", "bare_work_function_eV": 4.44}, "fit": "4 cells of ScRh₃(110) on 5 of SnSb₂Te₄(0001), with [001] along [10-10], in 81.3 Å² and 150 atoms; the film is strained by −1.6% and −3.6% in the plane and +2.5% along its normal", "values": {"electron_barrier_eV": 0.01, "hole_barrier_eV": 0.2, "work_of_separation_J_per_m2": 2.54, "shortest_distance_across_A": 2.55, "interface_dipole_eV": -0.13}, "standard_errors": {}, "definitions": {"electron_barrier_eV": "The substrate's conduction edge less the Fermi level.", "hole_barrier_eV": "The Fermi level less the substrate's valence edge.", "work_of_separation_J_per_m2": "The energy to part the interface into two relaxed slabs, with the film still strained.", "shortest_distance_across_A": "The shortest distance between an atom of the substrate and one of the film.", "interface_dipole_eV": "How far joining raises the film's levels against the substrate's, from where a common vacuum level puts them."}, "search": ["the learned potential PET-MAD, with D3's dispersion, relaxed 32 placings of 2 pairs of endings, and has a work of separation of 2.62 J/m² for this one", "SnSb₂Te₄ ends, before relaxing and in one cell of its face, in Te, Sb at 1.7 Å", "ScRh₃ ends, before relaxing and in one cell of its face, in Rh₂, ScRh at 1.4 Å, Rh₂ at 2.8 Å"], "other_endings": ["in the same DFT with ScRh₃ ending in ScRh, Rh₂ at 1.4 Å, ScRh at 2.8 Å, which ranks 0.82 J/m² behind: electron barrier −0.26 eV, hole barrier 0.48 eV, dipole −0.44 eV and work of separation 1.71 J/m², with a bare work function of 3.86 eV for ScRh₃ and Rh–Te nearest across (its joined cell's furthest atom, of Te, moved 0.57 Å; less sure, for charge in r²SCAN's own bands and a negative barrier)"], "bonding": "shortest distance across 2.55 Å (Rh–Te, the film's atom first); contacts within 1.17 times their covalent radii and 0.7 Å of both atoms' shortest: Rh–Te 20.9 per nm² at 2.55–2.75 Å, Rh–Sb 7.4 per nm² at 2.64–2.79 Å, Sc–Te 2.5 per nm² at 3.02 Å", "structure": {"cell_A": [[0.0, 7.505, 0.0], [-10.832, -3.752, 0.0], [0.0, 0.0, 53.76]], "symbols": "Te Sb Te Sn Te Sb Te Te Sb Te Sn Te Sb Te Te Sb Te Sn Te Sb Te Te Sb Te Sn Te Sb Te Te Sb Te Sn Te Sb Te Te Sb Te Sn Te Sb Te Te Sb Te Sn Te Sb Te Te Sb Te Sn Te Sb Te Te Sb Te Sn Te Sb Te Te Sb Te Sn Te Sb Te Sc Rh Rh Rh Sc Rh Rh Rh Sc Rh Rh Rh Sc Rh Rh Rh Sc Rh Rh Rh Sc Rh Rh Rh Sc Rh Rh Rh Sc Rh Rh Rh Sc Rh Rh Rh Sc Rh Rh Rh Sc Rh Rh Rh Sc Rh Rh Rh Sc Rh Rh Rh Sc Rh Rh Rh Sc Rh Rh Rh Sc Rh Rh Rh Sc Rh Rh Rh Sc Rh Rh Rh Sc Rh Rh Rh Sc Rh Rh Rh", "substrate_atoms": 70, "positions_from_the_learned_potential_A": [[-6.5, 1.25, 7.07], [-8.66, 0.01, 8.73], [-8.67, 2.5, 10.72], [-6.5, 1.25, 12.59], [-8.67, 0.0, 14.47], [-8.67, 2.5, 16.45], [-6.5, 1.25, 18.1], [-8.67, 0.0, 21.18], [-8.67, 2.5, 22.84], [-6.5, 1.25, 24.81], [-8.67, 0.0, 26.69], [-8.67, 2.5, 28.4], [-6.78, 1.09, 31.1], [-5.52, 3.63, 32.67], [-2.16, 1.25, 7.07], [-4.33, 0.01, 8.73], [-4.33, 2.5, 10.72], [-2.17, 1.25, 12.59], [-4.33, 0.0, 14.47], [-4.33, 2.5, 16.45], [-2.17, 1.25, 18.1], [-4.33, 0.0, 21.18], [-4.33, 2.5, 22.84], [-2.17, 1.25, 24.81], [-4.33, 0.0, 26.69], [-4.42, 2.5, 28.58], [-2.2, 1.34, 30.12], [-2.01, 3.6, 32.36], [-4.33, 5.01, 7.07], [-6.5, 3.76, 8.73], [-6.5, -1.25, 10.72], [-4.33, 5.0, 12.59], [-6.5, 3.75, 14.47], [-6.5, -1.25, 16.45], [-4.33, 5.0, 18.1], [-6.5, 3.75, 21.18], [-6.5, -1.25, 22.84], [-4.33, 5.0, 24.81], [-6.5, 3.75, 26.69], [-6.5, -1.3, 28.61], [-4.32, 5.08, 30.12], [-4.51, -0.15, 32.36], [-8.66, -2.5, 7.07], [-10.83, -3.75, 8.73], [-0.0, 2.5, 10.72], [-8.67, -2.5, 12.59], [-10.83, -3.75, 14.47], [-0.0, 2.5, 16.45], [-8.67, -2.5, 18.1], [-10.83, -3.75, 21.18], [-10.83, -1.25, 22.84], [-8.67, -2.5, 24.81], [0.0, 0.0, 26.69], [-0.0, 2.45, 28.61], [-8.69, 3.64, 32.26], [-8.67, -0.32, 32.87], [-10.83, 1.25, 7.07], [-2.16, 3.76, 8.73], [-2.17, 6.26, 10.72], [-10.83, 1.25, 12.59], [-2.17, 3.75, 14.47], [-2.17, 6.25, 16.45], [-0.0, 5.0, 18.1], [-2.17, 3.75, 21.18], [-2.17, 6.25, 22.84], [-0.0, 5.0, 24.81], [-2.17, 3.75, 26.69], [-2.09, 6.25, 28.59], [-10.57, 1.07, 31.1], [-1.01, -0.13, 32.67], [-5.98, -0.19, 46.69], [-3.27, -0.19, 46.67], [-4.61, 5.44, 45.36], [-7.35, -2.06, 45.36], [-8.69, -0.18, 43.91], [-5.98, -0.19, 43.99], [-7.33, -2.06, 42.53], [-4.63, 5.44, 42.53], [-5.98, -0.19, 41.14], [-8.69, -0.19, 41.14], [-4.63, 5.44, 39.73], [-7.34, -2.06, 39.73], [-8.69, -0.19, 38.34], [-5.99, -0.19, 38.32], [-7.35, -2.03, 36.89], [-4.64, 5.49, 36.95], [-6.02, -0.16, 35.41], [-8.69, -0.18, 35.4], [-4.59, 5.5, 34.21], [-7.33, -2.37, 33.96], [-0.56, -0.19, 46.69], [-8.68, 3.57, 46.67], [-10.03, 1.69, 45.36], [-1.93, 5.44, 45.36], [-3.27, -0.18, 43.91], [-0.56, -0.19, 43.99], [-1.91, 5.44, 42.53], [-10.05, 1.69, 42.53], [-0.57, -0.19, 41.14], [-3.27, -0.19, 41.14], [-10.04, 1.69, 39.73], [-1.92, 5.44, 39.73], [-3.26, -0.18, 38.33], [-0.55, -0.18, 38.34], [-1.91, 5.42, 36.96], [-10.02, 1.65, 36.91], [-0.56, 7.29, 35.65], [-3.26, -0.16, 35.56], [-10.04, 1.88, 33.74], [-1.99, 5.48, 34.19], [-5.98, 3.57, 46.69], [-3.27, 3.57, 46.67], [-4.61, 1.69, 45.36], [-7.35, 1.69, 45.36], [-8.69, 3.57, 43.91], [-5.98, 3.56, 43.99], [-7.33, 1.69, 42.53], [-4.63, 1.69, 42.53], [-5.98, 3.57, 41.14], [-8.69, 3.57, 41.14], [-4.63, 1.69, 39.73], [-7.34, 1.69, 39.73], [-8.69, 3.57, 38.31], [-5.99, 3.57, 38.34], [-7.35, 1.65, 36.92], [-4.64, 1.66, 36.95], [-5.98, 3.55, 35.66], [-8.69, 3.5, 35.56], [-4.54, 1.72, 34.19], [-7.33, 1.88, 33.74], [-0.56, 3.57, 46.69], [-8.68, -0.19, 46.67], [-10.03, -2.06, 45.36], [-1.93, 1.69, 45.36], [-3.27, 3.57, 43.91], [-0.56, 3.56, 43.99], [-1.91, 1.69, 42.53], [-10.05, -2.06, 42.53], [-0.57, 3.57, 41.14], [-3.27, 3.57, 41.14], [-10.04, -2.06, 39.73], [-1.92, 1.69, 39.73], [-3.29, 3.57, 38.33], [-0.56, 3.56, 38.32], [-1.9, 1.73, 36.95], [-10.02, -2.03, 36.89], [-0.53, 3.6, 35.41], [-3.29, 3.6, 35.56], [-10.04, -2.36, 33.96], [-1.95, 1.74, 34.22]], "relaxed_positions_A": [[-6.5, 1.25, 7.07], [-8.66, 0.01, 8.73], [-8.67, 2.5, 10.72], [-6.5, 1.25, 12.59], [-8.67, 0.0, 14.47], [-8.67, 2.5, 16.45], [-6.5, 1.25, 18.1], [-8.67, 0.0, 21.18], [-8.67, 2.5, 22.84], [-6.5, 1.25, 24.81], [-8.67, 0.0, 26.69], [-8.67, 2.49, 28.37], [-6.8, 1.12, 31.09], [-5.54, 3.64, 32.68], [-2.16, 1.25, 7.07], [-4.33, 0.01, 8.73], [-4.33, 2.5, 10.72], [-2.17, 1.25, 12.59], [-4.33, 0.0, 14.47], [-4.33, 2.5, 16.45], [-2.17, 1.25, 18.1], [-4.33, 0.0, 21.18], [-4.33, 2.5, 22.84], [-2.17, 1.25, 24.81], [-4.33, 0.0, 26.69], [-4.39, 2.49, 28.54], [-2.2, 1.38, 30.12], [-1.98, 3.61, 32.36], [-4.33, 5.01, 7.07], [-6.5, 3.76, 8.73], [-6.5, -1.25, 10.72], [-4.33, 5.0, 12.59], [-6.5, 3.75, 14.47], [-6.5, -1.25, 16.45], [-4.33, 5.0, 18.1], [-6.5, 3.75, 21.18], [-6.5, -1.25, 22.84], [-4.33, 5.0, 24.81], [-6.5, 3.75, 26.69], [-6.51, -1.32, 28.64], [-4.31, 5.13, 30.11], [-4.56, -0.15, 32.36], [-8.66, -2.5, 7.07], [-10.83, -3.75, 8.73], [-0.0, 2.5, 10.72], [-8.67, -2.5, 12.59], [-10.83, -3.75, 14.47], [0.0, 2.5, 16.45], [-8.67, -2.5, 18.1], [-10.83, -3.75, 21.18], [-10.83, -1.25, 22.84], [-8.67, -2.5, 24.81], [0.0, 0.0, 26.69], [0.0, 2.44, 28.64], [-8.68, 3.75, 32.17], [-8.69, -0.29, 32.9], [-10.83, 1.25, 7.07], [-2.16, 3.76, 8.73], [-2.17, 6.26, 10.72], [-10.83, 1.25, 12.59], [-2.17, 3.75, 14.47], [-2.17, 6.25, 16.45], [0.0, 5.0, 18.1], [-2.17, 3.75, 21.18], [-2.17, 6.25, 22.84], [0.0, 5.0, 24.81], [-2.17, 3.75, 26.69], [-2.12, 6.25, 28.54], [-10.57, 1.15, 31.09], [-0.99, -0.11, 32.68], [-5.97, -0.18, 46.7], [-3.26, -0.18, 46.68], [-4.6, 5.45, 45.37], [-7.34, -2.06, 45.37], [-8.68, -0.18, 43.92], [-5.97, -0.18, 44.0], [-7.32, -2.06, 42.54], [-4.62, 5.45, 42.54], [-5.97, -0.18, 41.15], [-8.68, -0.18, 41.15], [-4.62, 5.45, 39.74], [-7.33, -2.06, 39.74], [-8.68, -0.2, 38.35], [-5.97, -0.19, 38.35], [-7.34, -2.02, 36.9], [-4.65, 5.49, 36.96], [-6.02, -0.13, 35.38], [-8.68, -0.16, 35.45], [-4.58, 5.5, 34.23], [-7.33, -2.38, 33.98], [-0.55, -0.18, 46.7], [-8.68, 3.57, 46.68], [-10.02, 1.69, 45.37], [-1.92, 5.45, 45.37], [-3.26, -0.18, 43.92], [-0.55, -0.18, 44.0], [-1.9, 5.45, 42.54], [-10.04, 1.69, 42.54], [-0.56, -0.18, 41.15], [-3.26, -0.18, 41.15], [-10.03, 1.7, 39.74], [-1.91, 5.45, 39.74], [-3.24, -0.18, 38.31], [-0.54, -0.17, 38.37], [-1.89, 5.42, 36.97], [-10.02, 1.65, 36.94], [-0.55, 7.29, 35.67], [-3.26, -0.14, 35.57], [-10.04, 1.96, 33.7], [-2.01, 5.49, 34.19], [-5.97, 3.57, 46.7], [-3.26, 3.57, 46.68], [-4.6, 1.69, 45.37], [-7.34, 1.69, 45.37], [-8.68, 3.57, 43.92], [-5.97, 3.57, 44.0], [-7.32, 1.69, 42.54], [-4.62, 1.69, 42.54], [-5.97, 3.57, 41.15], [-8.68, 3.57, 41.15], [-4.62, 1.7, 39.74], [-7.33, 1.69, 39.74], [-8.68, 3.59, 38.29], [-5.99, 3.58, 38.37], [-7.35, 1.64, 36.95], [-4.65, 1.67, 36.97], [-5.98, 3.53, 35.67], [-8.68, 3.49, 35.56], [-4.52, 1.74, 34.19], [-7.33, 1.96, 33.69], [-0.55, 3.57, 46.7], [-8.68, -0.18, 46.68], [-10.02, -2.06, 45.37], [-1.92, 1.69, 45.37], [-3.26, 3.57, 43.92], [-0.55, 3.57, 44.0], [-1.9, 1.69, 42.54], [-10.04, -2.06, 42.54], [-0.56, 3.57, 41.15], [-3.26, 3.57, 41.15], [-10.03, -2.06, 39.74], [-1.91, 1.69, 39.74], [-3.29, 3.57, 38.31], [-0.56, 3.56, 38.35], [-1.88, 1.74, 36.96], [-10.02, -2.02, 36.9], [-0.51, 3.62, 35.38], [-3.27, 3.61, 35.57], [-10.03, -2.37, 33.97], [-1.95, 1.75, 34.23]], "largest_force_eV_per_A": 0.017}, "notes_on_the_results": {"warnings": ["The joined cell has rearranged, moving an atom of Sb in SnSb₂Te₄ by 2.0 Å, and another search could end elsewhere.", "The crystals have begun to react or mix, and the values include that. These atoms have lost at least half of their shortest bonds to their own crystal, and are bonded to the other: 1 Sb of SnSb₂Te₄ (from Te to Rh)."]}, "run_times": ["structure search with the learned potential PET-MAD and D3 (150 atoms): 265 s on 16 vCPUs (AMD EPYC).", "r²SCAN+rVV10 potentials and edges of a bulk crystal in our DFT code (7 atoms): 6 s on 16 vCPUs (AMD EPYC).", "HSE06 band edges of a bulk crystal in our DFT code (7 atoms): 11 s on 16 vCPUs (AMD EPYC).", "r²SCAN+rVV10 relaxation of a slab in our DFT code, 5 runs (70 to 150 atoms): 54 to 569 s each on 16 vCPUs (AMD EPYC, Intel Xeon).", "r²SCAN+rVV10 single point of a slab in our DFT code, 2 runs (150 atoms): 609 to 684 s each on 60 vCPUs (Intel Xeon).", "r²SCAN+rVV10 single point of a slab in our DFT code, 3 runs (70 to 80 atoms): 188 to 224 s each on 16 vCPUs (AMD EPYC, Intel Xeon)."]}